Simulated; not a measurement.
{"property": "how strain changes a point defect's energies", "host": "zinc-blende InP", "formula": "InP", "defect": "Sc on a site of In", "symbol": "Sc_In", "method": "Plane-wave PAW DFT, in a supercell of 256 sites with one k-point away from Γ, Gaussian smearing of 0.01 eV and no symmetry, at 0 K and without vibrations, dispersion or spin–orbit coupling. Each charge starts from its own lowest site, structure and spin, which a search of many sites, rebonded shapes and random moves had found in r²SCAN and HSE06, without strain. HSE06 relaxed the atoms to 0.005 eV/Å without strain, and to 0.01 at each strain of the series. DD-r²SCAN and r²SCAN each moved the atoms again, without strain. Each method has its own lattice and elastic constants, and its cutoff's middle is 390 eV in HSE06, 450 eV in DD-r²SCAN and 450 eV in r²SCAN. DD-r²SCAN is a dielectric-dependent global hybrid on r²SCAN, whose 10.3% of exact exchange is the inverse of r²SCAN's optical permittivity. Each relaxed cell was searched for lower electronic states. A strained one starts from the unstrained structure and magnetic order, so another form may come lower under strain. Dipoles come from the stress less the perfect supercell's, averaged over the defect's own symmetry.", "known_error": "Against measurements, and as a share of their mean size, HSE06 missed the volumes of 12 dopants in Si, Ge, GaAs and diamond by 20% on average, the pressure shifts of 16 levels in Si, Ge, GaAs and InP by 19%, and the traceless dipoles of 6 defects in Si and diamond by 26%, with every clear sign right. Most of those levels' shifts are largely the band's own. No other host was checked, and so no oxide or nitride.", "definitions": "Strain and stress are positive in tension. The conventional cell's a lies along x and its b in the plane of x and y, and tensors are listed as xx, yy, zz, yz, xz and xy. The elastic dipole is minus the formation energy's slope in the strain, with the atoms' chemical potentials fixed. The relaxation volume is that energy's slope in the pressure, where 1 Å³ is 6.24 meV/GPa. It's the crystal's change of volume at a fixed number of sites. An atom's listed neighbours are only its nearest, and may leave out bonds that are over about a tenth longer. Under biaxial strain the crystal is a film on the named plane with a free face, and under uniaxial stress a bar along the named direction with free sides, both by linear elasticity.", "notes": [], "host_crystal": {"space_group": "F-43m", "a_b_c_Å": {"HSE06": [5.902, 5.902, 5.902], "DD-r²SCAN": [5.892, 5.892, 5.892], "r²SCAN": [5.907, 5.907, 5.907]}, "volume_per_atom_Å3": {"HSE06": 25.7, "DD-r²SCAN": 25.57, "r²SCAN": 25.76}, "bulk_modulus_GPa": {"HSE06": 69, "DD-r²SCAN": 71, "r²SCAN": 68}, "elastic_constants_in_HSE06_GPa": {"C11": 100, "C12": 54, "C44": 47}, "band_gap_eV": {"HSE06": 1.36, "DD-r²SCAN": 1.53, "r²SCAN": 1.03}, "gap_under_pressure_meV_per_GPa": {"HSE06": 88.5, "DD-r²SCAN": 87.7, "r²SCAN": 85.5}}, "states": [{"charge": 0, "net_spin_μB": 0, "structure_in_HSE06": {"point_group_within_0.04_Å": "-43m", "in_words": "One Sc has 4 P at 2.56 Å, and lies on a site of In, which in the perfect crystal has 4 neighbours at a mean 2.56 Å.", "nearest_atoms_Å": ["Sc 0.00 0.00 0.00", "P -1.48 -1.48 -1.48", "P 1.48 1.48 -1.48", "P 1.48 -1.48 1.48", "P -1.48 1.48 1.48"]}, "Bader_charges_and_volumes_in_HSE06": "Sc +1.79 e and 12.6 Å³; the perfect host's In +0.99 e and 21.4 Å³; the perfect host's P -0.99 e and 30.0 Å³", "elastic_dipole_eV": {"HSE06": [0.5, 0.5, 0.5, 0.0, 0.0, 0.0], "DD-r²SCAN": [0.6, 0.6, 0.6, 0.0, 0.0, 0.0], "r²SCAN": [0.5, 0.5, 0.5, 0.0, 0.0, 0.0]}, "relaxation_volume_Å3": {"HSE06": 1.3, "DD-r²SCAN": 1.4, "r²SCAN": 1.1}, "slopes_of_the_formation_energy": {"meV_per_%_of_biaxial_strain": {"(0 0 1)": {"HSE06": -5, "DD-r²SCAN": -6, "r²SCAN": -4}}, "meV_per_%_of_strain_under_uniaxial_stress": {"[1 1 0]": {"HSE06": -2, "DD-r²SCAN": -3, "r²SCAN": -2}}}}], "agreement_of_the_methods": "Each of the defect's volumes and slopes has 3 methods. Of the 1 that aren't close to zero, they agree on every sign, and their range is a median 24% of the largest size.", "series_in_HSE06": {"hydrostatic_pressure": {"volume_change_%": [-1.5, 0.0, 1.5], "pressure_GPa": [1.08, 0.0, -1.0], "band_gap_eV": [1.456, 1.364, 1.272], "charge_0": {"change_in_formation_energy_meV": [8, 0, -8], "mean_distance_from_Sc_to_its_4_nearest_P_Å": [2.545, 2.558, 2.571]}}, "biaxial_strain_on_(0 0 1)": {"strain_%": [-2.0, -1.0, 0.0, 1.0, 2.0], "stress_GPa": [-2.05, -0.99, 0.0, 0.94, 1.82], "volume_change_per_unit_strain": 0.93, "band_gap_eV": [1.398, 1.384, 1.364, 1.24, 1.119], "charge_0": {"change_in_formation_energy_meV": [-2, 2, 0, -8, -20], "mean_distance_from_Sc_to_its_4_nearest_P_Å": [2.544, 2.551, 2.558, 2.566, 2.574]}}, "uniaxial_stress_along_[1 1 0]": {"strain_%": [-1.0, 0.0, 1.0], "stress_GPa": [-0.97, 0.0, 0.94], "volume_change_per_unit_strain": 0.46, "band_gap_eV": [1.339, 1.364, 1.302], "charge_0": {"change_in_formation_energy_meV": [1, 0, -4], "mean_distance_from_Sc_to_its_4_nearest_P_Å": [2.554, 2.558, 2.562]}}}, "run_times": ["HSE06 relaxation and search for lower states of the perfect supercell, in the DFT code (256 atoms): 72 s on one H200.", "HSE06 relaxation and search for lower states, in the DFT code (256 atoms): 76 s on one H100.", "HSE06 relaxations and searches for lower states under strain of the perfect supercell, in the DFT code, 3 runs (256 atoms): 112 to 225 s each on one H200.", "HSE06 relaxations and searches for lower states under strain, in the DFT code (256 atoms): 546 s on one H100.", "DD-r²SCAN relaxation and search for lower states of the perfect supercell, in the DFT code (256 atoms): 83 s on one H200.", "DD-r²SCAN relaxation and search for lower states, in the DFT code (256 atoms): 96 s on one H100.", "r²SCAN relaxation and search for lower states of the perfect supercell, in the DFT code (256 atoms): 167 s on 32 vCPUs (AMD EPYC).", "r²SCAN relaxation and search for lower states, in the DFT code (256 atoms): 374 s on 32 vCPUs (AMD EPYC 9755)."]}